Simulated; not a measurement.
{"formula": "FrLiPbS2", "space_group": "C2/m", "property": "Bader charges", "method": {"name": "r²SCAN+rVV10, with Bader's analysis of the density", "program": "our DFT code", "known_error": "In our tests on over 100 crystals, our DFT code's and VASP's mean charges of an element differed by 0.01 e in the median, and by about 0.3 e at most, in perchlorates, where our DFT code's match a calculation with all the electrons."}, "notes": ["Sites are numbered by element in the order of the structure's list, and are given only where an element's atoms differ by 0.05 e or more.", "A Bader charge is not an oxidation state: in a salt it's usually smaller, and in an alloy it also counts how the atoms share the space.", "Our own script averages the atoms' charges, and gives any maximum of the density on a bond between two like atoms of a non-metal or metalloid to those atoms.", "The values leave out spin–orbit coupling.", "The remaining notes are on the crystal's structure and ground state.", "Nearly all the compounds of Fr from which the hull is built are copies of like elements' compounds, so a missing competing phase is likelier than usual.", "The gap in r²SCAN+rVV10 is typically 20 to 30% too narrow, by our tests.", "With spin–orbit coupling a gap in r²SCAN+rVV10 is usually too narrow, so it needn't be nearer the real one than the gap without."], "values": {"mean_charges_e": {"Fr": 0.8, "Li": 0.88, "Pb": 0.86, "S": -1.27}, "charges_of_unlike_sites_e": {"S1": -1.21, "S2": -1.33}, "mean_basin_volumes_Å3": {"Fr": 43.4, "Li": 3.6, "Pb": 32.2, "S": 36.3}}, "structure": {"cell": {"a": 15.049, "b": 4.292, "c": 9.655, "beta": 91.63}, "sites": [["Fr", "4i", 0.1572, 0, 0.1754], ["Li", "4i", 0.1965, 0, 0.5622], ["Pb", "4i", 0.4418, 0, 0.2934], ["S", "4i", 0.1554, 0, 0.808], ["S", "4i", 0.3592, 0, 0.5274]], "relaxed_in": "r²SCAN+rVV10", "starting_structure": "a guess, made by putting other elements into another crystal's structure, with its cell estimated from like compounds, by learned potentials and a fit to DFT's volumes"}, "ground_state": {"method": "r²SCAN+rVV10", "program": "our DFT code", "energy_above_hull_meV_per_atom": 7, "magnetic_order": "none"}, "notes_on_the_results": {"notes": ["The basins leave out 3% of the cell, where the density is under 0.001 electrons per bohr³."]}, "run_times": {"this_property": ["Our DFT code, r²SCAN+rVV10 single point with Bader charges (10 atoms, 120 k-points): 67 s on 4 vCPUs (Intel Xeon)."]}}